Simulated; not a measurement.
{"series": "Adsorption of trimethylsilyl compounds, Me3SiX, on GaN(0001), with NH₂ on three in four of the top Ga atoms and NH₃ on the rest", "what_changes": "the group X", "about": "These values are gathered from the members' own records, and the series may have further members that aren't given here. A pair of members is compared in the methods that have both. The methods disagree on it if two put it in opposite orders, each by more than any stated margin, and it's otherwise too close to tell if one is within that margin. Signs are counted likewise. A percentage is null where the mean size is within the margin. Agreement between methods doesn't show that they're right.", "quantities": [{"quantity": "adsorption energy, in eV", "methods_and_checks": ["Plane-wave PAW DFT, with one adsorbate in a periodic slab's cell. A learned potential proposed the poses, r²SCAN+rVV10 relaxed the best, and the other functionals took its lowest structure, which they relaxed again on metals and left as it was elsewhere, so another form may be lower in them. Each value is for the lowest structure found in which the adsorbate stays whole, counted from the clean slab and the free adsorbate, and is negative for binding. A member that reacted in every start, or in effect in its lowest structure, is missing. Reactions weren't searched for and no barrier was calculated, so a member with no remark on a lower product may be only metastable too. Members can also differ in their cell, as each one's coverage shows, and unlike surfaces in their slab's thickness and in how fully they're ended."], "members": [{"member": "SiHMe3", "note": "1.0 per nm²; no bond to the surface; its class is unchecked against measurements", "r²SCAN+rVV10": -0.37, "rev-vdW-DF2": -0.32, "RPBE-D3": -0.37, "HSE06-D3": -0.41, "ωB97M-V": -0.4}, {"member": "SiMe4", "note": "1.0 per nm²; no bond to the surface; its class is unchecked against measurements", "r²SCAN+rVV10": -0.35, "rev-vdW-DF2": -0.31, "RPBE-D3": -0.37, "HSE06-D3": -0.4, "ωB97M-V": -0.38}, {"member": "SiMe3Cl", "note": "1.0 per nm²; no bond to the surface; its class is unchecked against measurements", "r²SCAN+rVV10": -0.44, "rev-vdW-DF2": -0.38, "RPBE-D3": -0.42, "HSE06-D3": -0.48, "ωB97M-V": -0.47}, {"member": "SiMe3(NMe2)", "note": "1.0 per nm²; no bond to the surface; its class is unchecked against measurements", "r²SCAN+rVV10": -0.61, "rev-vdW-DF2": -0.52, "RPBE-D3": -0.57, "HSE06-D3": -0.61, "ωB97M-V": -0.67}, {"member": "SiMe3(NHSiMe3)", "note": "1.0 per nm²; no bond to the surface; its class is unchecked against measurements", "r²SCAN+rVV10": -0.6, "rev-vdW-DF2": -0.52, "RPBE-D3": -0.62, "HSE06-D3": -0.68, "ωB97M-V": -0.66}], "agreement": {"margin": 0.05, "all methods": {"on_each_member's_sign": {"agree": 5, "disagree": 0}, "on_each_pair's_order": {"agree": 6, "disagree": 0, "too_close_to_tell": 4}}, "rev-vdW-DF2 against r²SCAN+rVV10": {"on_each_member's_sign": {"agree": 5, "disagree": 0}, "on_each_pair's_order": {"agree": 8, "disagree": 0, "too_close_to_tell": 2}, "mean_difference": 0.064, "mean_absolute_difference_as_percent_of_the_mean_size": 13.5, "mean_absolute_difference_in_changes_between_members_as_percent_of_their_mean_size": 17.3}, "RPBE-D3 against r²SCAN+rVV10": {"on_each_member's_sign": {"agree": 5, "disagree": 0}, "on_each_pair's_order": {"agree": 6, "disagree": 0, "too_close_to_tell": 4}, "mean_difference": 0.004, "mean_absolute_difference_as_percent_of_the_mean_size": 4.2, "mean_absolute_difference_in_changes_between_members_as_percent_of_their_mean_size": 21.3}, "HSE06-D3 against r²SCAN+rVV10": {"on_each_member's_sign": {"agree": 5, "disagree": 0}, "on_each_pair's_order": {"agree": 8, "disagree": 0, "too_close_to_tell": 2}, "mean_difference": -0.042, "mean_absolute_difference_as_percent_of_the_mean_size": 8.9, "mean_absolute_difference_in_changes_between_members_as_percent_of_their_mean_size": 22.7}, "ωB97M-V against r²SCAN+rVV10": {"on_each_member's_sign": {"agree": 5, "disagree": 0}, "on_each_pair's_order": {"agree": 8, "disagree": 0, "too_close_to_tell": 2}, "mean_difference": -0.042, "mean_absolute_difference_as_percent_of_the_mean_size": 8.9, "mean_absolute_difference_in_changes_between_members_as_percent_of_their_mean_size": 12.0}}}]}